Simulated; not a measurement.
{"material": "P4₂/mnm TiO₂(110) on F-43m BN(110)", "family": "junctions of semiconductors and insulators", "design": {"substrate": "BN F-43m", "film": "TiO2", "fit": 1}, "method": "One abrupt interface between two stoichiometric slabs in vacuum, at 0 K, with the film strained to the substrate. Indices are on the axes of each space group's standard setting. Each crystal was relaxed beforehand in r²SCAN+rVV10 in VASP. The learned potential PET-MAD ranked its faces and endings, and with D3 chose the arrangement, and but for magnetic metals and some other magnets set the film's thinning and inner displacements and each slab's far face, which DFT holds as they are. r²SCAN+rVV10 in our DFT code (PAW, 480 eV, dipole correction) relaxed up to 6 Å on each side of the interface, and the same atoms of each slab alone, for up to three pairs of endings. The values are those of the pair with the highest work of separation less the cost of its two cuts, which is the potential's less what the bare slabs gain in DFT. Band edges are those of the unstrained bulk crystals in HSE06, plus any spin–orbit shift from r²SCAN in VASP, lined up by the atoms' potentials in each slab's middle, and followed to the interface along any field there.", "check_against_measurements": {"summary": "The valence offsets were compared with published measurements on 103 pairs, whatever face was measured, and the conduction offsets on 40, many of them derived from measured gaps. They were 0.91 and 0.93 eV off (root mean square). Half of the valence offsets were within 0.38 eV, but 19 missed by over 1 eV, and the worst by 3.9 eV. Sorted afterwards, those with a face that is said to be made neutral by a partly filled plane, or with a warning of a field, did no better than predicting no change, and those with a gap of over 6 eV were about 1.2 eV off. The work and the dipole are unchecked. About a fifth of the library was added after this comparison: most of its magnets, ordered alloys and semimetals, every crystal of over 24 atoms, and those with Pr, Nd or a noble gas.", "properties": {"valence offset": {"bar": "missed, with a mean error in a change of 0.92 eV, against a bar of 0.35 and 1.76 for predicting no change", "least_change_taken_as_resolved": "0.95 eV"}, "conduction offset": {"bar": "missed, with a mean error in a change of 0.70 eV, against a bar of 0.35 and 1.42 for predicting no change", "least_change_taken_as_resolved": "0.95 eV"}}}, "known_limit": "Our DFT code often warns that a k-mesh, which is shifted off Γ, lacks the crystal's symmetry. For 107 bulk crystals with that warning, the HSE06 gaps were within 0.1 eV of VASP's. Its effect on the slabs is untested.", "warnings": ["Nothing tests how far the two crystals would react in time, or whether this interface could be grown. Other faces, endings or oxygen contents can give very different values."], "substrate": {"formula": "BN", "space_group": "F-43m", "lattice_lengths_A": [3.611, 3.611, 3.611], "face": "(110)", "cells_in_the_ending": 1, "outer_planes_before_relaxing": "BN, BN at 1.3 Å, BN at 2.6 Å", "on_the_relaxed_bare_face": "each element's outermost atom lies at a depth of 0.0 Å for N and 0.2 Å for B", "hse06_gap_eV": 5.79, "r2scan_rvv10_gap_without_spin_orbit_coupling_eV": 4.96, "spin_orbit_coupling_included": false, "bare_ionisation_energy_eV": 7.97, "bare_electron_affinity_eV": 2.18}, "film": {"formula": "TiO2", "space_group": "P4_2/mnm", "lattice_lengths_A": [4.587, 4.587, 2.957], "face": "(110)", "cells_in_the_ending": 1, "outer_planes_before_relaxing": "O, Ti₂O₂ at 1.3 Å, O at 2.5 Å", "on_the_relaxed_bare_face": "each element's outermost atom lies at a depth of 0.0 Å for O and 1.1 Å for Ti", "note": "The lattice lengths are the unstrained crystal's, and the bare levels the strained film's.", "hse06_gap_eV": 3.37, "r2scan_rvv10_gap_without_spin_orbit_coupling_eV": 2.21, "spin_orbit_coupling_included": false, "bare_ionisation_energy_eV": 8.08, "bare_electron_affinity_eV": 4.71}, "fit": "3 cells of TiO₂(110) on 6 of BN(110), with [1-10] along [1-1-1], in 55.3 Å² and 240 atoms; the film is strained by −0.3% and −3.6% in the plane and +0.3% along its normal", "values": {"valence_offset_eV": -0.96, "conduction_offset_eV": -3.38, "work_of_separation_J_per_m2": 0.38, "shortest_distance_across_A": 1.51, "interface_dipole_eV": -0.85, "alignment": "staggered (type II), with the lower conduction edge in TiO₂ and the higher valence edge in BN"}, "standard_errors": {}, "definitions": {"valence_offset_eV": "The film's valence edge less the substrate's.", "conduction_offset_eV": "The film's conduction edge less the substrate's.", "work_of_separation_J_per_m2": "The energy to part the interface into two relaxed slabs, with the film still strained.", "shortest_distance_across_A": "The shortest distance between an atom of the substrate and one of the film.", "interface_dipole_eV": "How far joining raises the film's levels against the substrate's, from where a common vacuum level puts them."}, "search": ["the learned potential PET-MAD, with D3's dispersion, relaxed 32 placings, and has a work of separation of 0.62 J/m² for this one", "BN ends, before relaxing and in one cell of its face, in BN, BN at 1.3 Å, BN at 2.6 Å", "TiO₂ ends, before relaxing and in one cell of its face, in O, Ti₂O₂ at 1.3 Å, O at 2.5 Å"], "other_endings": [], "bonding": "shortest distance across 1.51 Å (O–B, the film's atom first); contacts within 1.17 times their covalent radii and 0.7 Å of both atoms' shortest: O–B 3.6 per nm² at 1.51–1.59 Å, Ti–N 1.8 per nm² at 2.14 Å", "structure": {"cell_A": [[5.106, 3.611, 0.0], [-5.106, 7.221, 0.0], [0.0, 0.0, 48.0]], "symbols": "B N B N B N B N B N B N B N B N B N B N B N B N B N B N B N B N B N B N B N B N B N B N B N B N B N B N B N B N B N B N B N B N B N B N B N B N B N B N B N B N B N B N B N B N B N B N B N B N B N B N B N B N B N B N B N B N B N B N B N B N B N B N B N B N B N B N O Ti Ti O O O O Ti Ti O O O O Ti Ti O O O O Ti Ti O O O O Ti Ti O O O O Ti Ti O O O O Ti Ti O O O O Ti Ti O O O O Ti Ti O O O O Ti Ti O O O O Ti Ti O O O O Ti Ti O O O O Ti Ti O O O O Ti Ti O O O O Ti Ti O O O O Ti Ti O O O O Ti Ti O O O O Ti Ti O O O", "substrate_atoms": 132, "positions_from_the_learned_potential_A": [[-2.55, 7.03, 7.58], [-1.28, 6.38, 7.36], [-1.28, 5.41, 8.58], [-2.55, 4.53, 8.6], [2.55, 7.22, 9.92], [-1.28, 6.32, 9.91], [-1.28, 5.42, 11.18], [-2.55, 4.51, 11.18], [-2.55, 7.22, 12.45], [-1.28, 6.32, 12.45], [-1.28, 5.42, 13.73], [-2.55, 4.51, 13.73], [-2.55, 3.61, 15.01], [-1.28, 6.32, 15.01], [-1.28, 5.42, 16.28], [-2.55, 4.51, 16.28], [-2.55, 3.61, 17.56], [-1.28, 6.32, 17.54], [-1.28, 5.39, 18.84], [-2.56, 4.53, 18.82], [2.5, 7.19, 20.14], [-1.26, 6.37, 20.08], [2.55, 3.42, 7.58], [3.83, 2.76, 7.36], [-1.28, 9.02, 8.58], [-2.55, 8.14, 8.6], [-2.55, 7.22, 9.92], [-1.28, 9.93, 9.91], [-1.28, 9.03, 11.18], [-2.55, 8.12, 11.18], [2.55, 3.61, 12.45], [-1.28, 9.93, 12.45], [-1.28, 9.03, 13.73], [-2.55, 8.12, 13.73], [-2.55, 7.22, 15.01], [3.83, 2.71, 15.01], [-1.28, 9.03, 16.28], [-2.55, 8.12, 16.28], [-2.56, 7.21, 17.53], [-1.28, 9.92, 17.55], [-1.28, 9.02, 18.87], [-2.56, 8.13, 18.85], [-2.52, 7.01, 19.84], [3.79, 2.7, 20.09], [-0.0, 3.42, 7.58], [1.28, 2.76, 7.36], [1.28, 1.8, 8.58], [-0.0, 0.92, 8.6], [0.0, 10.83, 9.92], [1.28, 2.71, 9.91], [1.28, 1.81, 11.18], [0.0, 0.9, 11.18], [-0.0, 3.61, 12.45], [1.28, 2.71, 12.45], [1.28, 1.81, 13.73], [0.0, 0.9, 13.73], [5.11, 3.61, 15.01], [1.28, 2.71, 15.01], [1.28, 1.81, 16.28], [0.0, 0.9, 16.28], [5.1, 3.62, 17.59], [1.28, 2.7, 17.55], [1.25, 1.78, 18.89], [-0.0, 0.9, 18.91], [-0.0, 10.69, 20.2], [1.27, 2.78, 20.09], [-0.0, 7.03, 7.58], [1.28, 6.38, 7.36], [1.28, 5.41, 8.58], [-0.0, 4.53, 8.6], [0.0, 3.61, 9.92], [1.28, 6.32, 9.91], [1.28, 5.42, 11.18], [0.0, 4.51, 11.18], [-0.0, 7.22, 12.45], [1.28, 6.32, 12.45], [1.28, 5.42, 13.73], [0.0, 4.51, 13.73], [0.0, 3.61, 15.01], [1.28, 6.32, 15.01], [1.28, 5.42, 16.28], [-0.0, 4.51, 16.28], [0.0, 3.6, 17.53], [1.28, 6.32, 17.54], [1.29, 5.42, 18.87], [0.01, 4.54, 18.82], [-0.0, 3.44, 19.85], [1.25, 6.34, 20.06], [-0.0, 10.64, 7.58], [-3.83, 6.38, 7.36], [1.28, 9.02, 8.58], [-0.0, 8.14, 8.6], [0.0, 7.22, 9.92], [-3.83, 6.32, 9.91], [1.28, 9.03, 11.18], [0.0, 8.12, 11.18], [-0.0, 10.83, 12.45], [-3.83, 6.32, 12.45], [1.28, 9.03, 13.73], [-0.0, 8.12, 13.73], [0.0, 7.22, 15.01], [-3.83, 6.32, 15.01], [1.28, 9.03, 16.28], [-0.0, 8.12, 16.28], [0.0, 7.21, 17.53], [-3.83, 6.32, 17.55], [1.29, 9.0, 18.82], [0.0, 8.14, 18.84], [0.01, 7.01, 19.85], [-3.79, 6.28, 20.07], [2.55, 7.03, 7.58], [-1.28, 2.76, 7.36], [3.83, 5.41, 8.58], [2.55, 4.53, 8.6], [2.55, 3.61, 9.92], [-1.28, 2.71, 9.91], [3.83, 5.42, 11.18], [2.55, 4.51, 11.18], [2.55, 7.22, 12.45], [-1.28, 2.71, 12.45], [3.83, 5.42, 13.73], [2.55, 4.51, 13.73], [2.55, 3.61, 15.01], [-1.28, 2.71, 15.01], [3.83, 5.42, 16.28], [2.55, 4.51, 16.28], [2.56, 3.6, 17.54], [-1.27, 2.7, 17.53], [-1.28, 1.81, 18.89], [2.56, 4.53, 18.86], [2.55, 3.41, 19.87], [-1.29, 2.84, 19.98], [-2.16, 8.88, 40.64], [-4.72, 7.08, 39.09], [2.09, 2.86, 39.58], [3.68, 3.99, 39.44], [0.5, 1.74, 39.46], [-2.17, 8.88, 38.06], [-4.72, 7.08, 37.31], [-2.16, 8.88, 36.22], [-0.46, 1.06, 35.93], [1.07, 2.15, 36.09], [3.11, 3.59, 36.09], [-4.72, 7.08, 34.77], [-2.17, 8.88, 34.08], [-4.72, 7.08, 32.79], [2.09, 2.87, 32.8], [3.64, 3.96, 32.8], [0.54, 1.77, 32.79], [-2.17, 8.88, 31.51], [-4.72, 7.08, 30.82], [-2.16, 8.88, 29.54], [-0.46, 1.06, 29.54], [1.09, 2.16, 29.54], [3.09, 3.58, 29.54], [-4.72, 7.08, 28.26], [-2.17, 8.88, 27.57], [-4.74, 7.05, 26.2], [2.08, 2.85, 26.4], [3.6, 3.96, 26.27], [0.55, 1.77, 26.3], [-2.14, 8.84, 24.99], [-4.74, 7.05, 24.33], [-2.1, 8.9, 23.19], [-0.39, 1.09, 23.17], [1.17, 2.18, 22.97], [3.11, 3.52, 23.03], [-4.87, 7.35, 21.63], [1.24, 4.07, 40.64], [-1.31, 2.26, 39.09], [0.39, 5.27, 39.58], [1.98, 6.39, 39.44], [-1.2, 4.15, 39.46], [1.23, 4.07, 38.06], [-1.31, 2.27, 37.31], [1.24, 4.07, 36.22], [-2.16, 3.47, 35.93], [-0.63, 4.55, 36.09], [1.41, 6.0, 36.09], [-1.31, 2.26, 34.77], [1.24, 4.07, 34.08], [-1.31, 2.26, 32.79], [0.39, 5.27, 32.8], [1.94, 6.37, 32.8], [-1.17, 4.18, 32.79], [1.24, 4.07, 31.51], [-1.31, 2.26, 30.82], [1.24, 4.07, 29.54], [-2.16, 3.47, 29.54], [-0.61, 4.56, 29.54], [1.39, 5.98, 29.54], [-1.31, 2.26, 28.26], [1.24, 4.07, 27.57], [-1.33, 2.27, 26.38], [0.38, 5.28, 26.41], [1.91, 6.37, 26.2], [-1.16, 4.2, 26.28], [1.22, 4.05, 25.03], [-1.21, 2.33, 24.44], [1.31, 4.09, 23.27], [-2.07, 3.36, 23.08], [-0.51, 4.54, 22.79], [1.34, 6.01, 23.09], [-1.45, 2.08, 22.03], [-0.46, 6.48, 40.64], [-3.02, 4.67, 39.09], [-1.31, 7.67, 39.58], [0.27, 8.8, 39.44], [-2.91, 6.55, 39.46], [-0.47, 6.47, 38.06], [-3.02, 4.67, 37.31], [-0.46, 6.48, 36.22], [-3.86, 5.88, 35.93], [-2.33, 6.96, 36.09], [-0.29, 8.4, 36.09], [-3.02, 4.67, 34.77], [-0.46, 6.48, 34.08], [-3.02, 4.67, 32.79], [-1.31, 7.68, 32.8], [0.24, 8.78, 32.8], [-2.87, 6.59, 32.79], [-0.46, 6.48, 31.51], [-3.02, 4.67, 30.82], [-0.46, 6.48, 29.54], [-3.87, 5.87, 29.54], [-2.31, 6.97, 29.54], [-0.32, 8.39, 29.54], [-3.02, 4.67, 28.26], [-0.46, 6.48, 27.57], [-3.02, 4.7, 26.02], [-1.33, 7.67, 26.38], [0.23, 8.73, 26.24], [-2.86, 6.59, 26.27], [-0.54, 6.46, 24.96], [-2.98, 4.76, 24.17], [-0.5, 6.4, 23.16], [-3.78, 5.79, 22.21], [-2.35, 6.98, 22.72], [-0.26, 8.34, 22.69], [-2.77, 4.37, 21.45]], "relaxed_positions_A": [[-2.55, 7.03, 7.58], [-1.28, 6.38, 7.36], [-1.28, 5.41, 8.58], [-2.55, 4.53, 8.6], [2.55, 7.22, 9.92], [-1.28, 6.32, 9.91], [-1.28, 5.42, 11.18], [-2.55, 4.51, 11.18], [-2.55, 7.22, 12.45], [-1.28, 6.32, 12.45], [-1.28, 5.42, 13.73], [-2.55, 4.51, 13.73], [-2.55, 3.61, 15.01], [-1.28, 6.32, 15.01], [-1.28, 5.42, 16.28], [-2.55, 4.51, 16.28], [-2.54, 3.61, 17.56], [-1.28, 6.32, 17.55], [-1.28, 5.39, 18.86], [-2.55, 4.52, 18.84], [2.51, 7.19, 20.12], [-1.26, 6.38, 20.11], [2.55, 3.42, 7.58], [3.83, 2.76, 7.36], [-1.28, 9.02, 8.58], [-2.55, 8.14, 8.6], [-2.55, 7.22, 9.92], [-1.28, 9.93, 9.91], [-1.28, 9.03, 11.18], [-2.55, 8.12, 11.18], [2.55, 3.61, 12.45], [-1.28, 9.93, 12.45], [-1.28, 9.03, 13.73], [-2.55, 8.12, 13.73], [-2.55, 7.22, 15.01], [3.83, 2.71, 15.01], [-1.28, 9.03, 16.28], [-2.55, 8.12, 16.28], [-2.56, 7.21, 17.53], [-1.28, 9.93, 17.56], [-1.28, 9.03, 18.88], [-2.56, 8.13, 18.85], [-2.52, 7.03, 19.85], [3.8, 2.71, 20.11], [-0.0, 3.42, 7.58], [1.28, 2.76, 7.36], [1.28, 1.8, 8.58], [-0.0, 0.92, 8.6], [0.0, 10.83, 9.92], [1.28, 2.71, 9.91], [1.28, 1.81, 11.18], [0.0, 0.9, 11.18], [0.0, 3.61, 12.45], [1.28, 2.71, 12.45], [1.28, 1.81, 13.73], [0.0, 0.9, 13.73], [5.11, 3.61, 15.01], [1.28, 2.71, 15.01], [1.28, 1.81, 16.28], [0.0, 0.9, 16.28], [5.1, 3.62, 17.59], [1.28, 2.69, 17.56], [1.25, 1.78, 18.9], [-0.01, 0.9, 18.92], [-0.0, 10.71, 20.18], [1.27, 2.78, 20.12], [-0.0, 7.03, 7.58], [1.28, 6.38, 7.36], [1.28, 5.41, 8.58], [-0.0, 4.53, 8.6], [0.0, 3.61, 9.92], [1.28, 6.32, 9.91], [1.28, 5.42, 11.18], [0.0, 4.51, 11.18], [0.0, 7.22, 12.45], [1.28, 6.32, 12.45], [1.28, 5.42, 13.73], [0.0, 4.51, 13.73], [0.0, 3.61, 15.01], [1.28, 6.32, 15.01], [1.28, 5.42, 16.28], [0.0, 4.51, 16.28], [-0.0, 3.59, 17.53], [1.29, 6.32, 17.55], [1.28, 5.42, 18.87], [0.0, 4.54, 18.83], [-0.01, 3.45, 19.86], [1.26, 6.34, 20.08], [-0.0, 10.64, 7.58], [-3.83, 6.38, 7.36], [1.28, 9.02, 8.58], [-0.0, 8.14, 8.6], [0.0, 7.22, 9.92], [-3.83, 6.32, 9.91], [1.28, 9.03, 11.18], [0.0, 8.12, 11.18], [0.0, 10.83, 12.45], [-3.83, 6.32, 12.45], [1.28, 9.03, 13.73], [0.0, 8.12, 13.73], [0.0, 7.22, 15.01], [-3.83, 6.32, 15.01], [1.28, 9.03, 16.28], [0.0, 8.12, 16.28], [0.01, 7.21, 17.53], [-3.84, 6.32, 17.56], [1.3, 8.99, 18.84], [0.0, 8.14, 18.85], [0.02, 7.02, 19.86], [-3.79, 6.31, 20.08], [2.55, 7.03, 7.58], [-1.28, 2.76, 7.36], [3.83, 5.41, 8.58], [2.55, 4.53, 8.6], [2.55, 3.61, 9.92], [-1.28, 2.71, 9.91], [3.83, 5.42, 11.18], [2.55, 4.51, 11.18], [2.55, 7.22, 12.45], [-1.28, 2.71, 12.45], [3.83, 5.42, 13.73], [2.55, 4.51, 13.73], [2.55, 3.61, 15.01], [-1.28, 2.71, 15.01], [3.83, 5.42, 16.28], [2.55, 4.51, 16.28], [2.55, 3.61, 17.55], [-1.27, 2.69, 17.54], [-1.28, 1.81, 18.89], [2.56, 4.53, 18.87], [2.55, 3.42, 19.88], [-1.28, 2.82, 20.01], [-2.16, 8.89, 40.69], [-4.72, 7.08, 39.14], [2.09, 2.86, 39.63], [3.68, 3.99, 39.49], [0.5, 1.74, 39.51], [-2.17, 8.88, 38.12], [-4.72, 7.08, 37.36], [-2.16, 8.89, 36.27], [-0.46, 1.07, 35.98], [1.07, 2.15, 36.14], [3.11, 3.59, 36.14], [-4.72, 7.08, 34.82], [-2.17, 8.89, 34.13], [-4.72, 7.08, 32.85], [2.09, 2.87, 32.85], [3.64, 3.97, 32.85], [0.54, 1.78, 32.84], [-2.17, 8.89, 31.56], [-4.72, 7.08, 30.88], [-2.16, 8.89, 29.59], [-0.46, 1.06, 29.59], [1.09, 2.16, 29.6], [3.09, 3.58, 29.59], [-4.72, 7.08, 28.31], [-2.17, 8.89, 27.62], [-4.73, 7.06, 26.19], [2.09, 2.85, 26.43], [3.61, 3.97, 26.33], [0.56, 1.77, 26.35], [-2.13, 8.86, 25.02], [-4.77, 7.05, 24.37], [-2.11, 8.9, 23.2], [-0.43, 1.12, 23.16], [1.16, 2.18, 23.03], [3.09, 3.53, 23.05], [-4.86, 7.4, 21.64], [1.24, 4.07, 40.69], [-1.31, 2.27, 39.14], [0.39, 5.27, 39.63], [1.98, 6.4, 39.49], [-1.2, 4.15, 39.51], [1.23, 4.07, 38.12], [-1.31, 2.27, 37.36], [1.24, 4.07, 36.27], [-2.16, 3.47, 35.98], [-0.63, 4.56, 36.14], [1.41, 6.0, 36.14], [-1.31, 2.27, 34.82], [1.24, 4.07, 34.13], [-1.31, 2.27, 32.85], [0.39, 5.28, 32.85], [1.94, 6.37, 32.85], [-1.17, 4.18, 32.84], [1.24, 4.07, 31.56], [-1.31, 2.27, 30.88], [1.24, 4.07, 29.59], [-2.16, 3.47, 29.59], [-0.61, 4.57, 29.6], [1.39, 5.99, 29.59], [-1.31, 2.27, 28.31], [1.24, 4.07, 27.62], [-1.32, 2.28, 26.39], [0.38, 5.28, 26.43], [1.91, 6.37, 26.28], [-1.16, 4.21, 26.36], [1.22, 4.06, 25.07], [-1.21, 2.37, 24.48], [1.3, 4.1, 23.28], [-2.1, 3.41, 23.1], [-0.52, 4.56, 22.83], [1.34, 6.01, 23.14], [-1.49, 2.1, 22.07], [-0.46, 6.48, 40.69], [-3.02, 4.67, 39.14], [-1.31, 7.68, 39.63], [0.27, 8.8, 39.49], [-2.91, 6.56, 39.51], [-0.47, 6.48, 38.12], [-3.02, 4.68, 37.36], [-0.46, 6.48, 36.27], [-3.86, 5.88, 35.98], [-2.33, 6.96, 36.14], [-0.29, 8.41, 36.14], [-3.02, 4.67, 34.82], [-0.46, 6.48, 34.13], [-3.02, 4.67, 32.85], [-1.31, 7.68, 32.85], [0.24, 8.78, 32.85], [-2.87, 6.59, 32.84], [-0.46, 6.48, 31.56], [-3.02, 4.68, 30.88], [-0.46, 6.48, 29.59], [-3.87, 5.88, 29.59], [-2.31, 6.97, 29.6], [-0.32, 8.39, 29.59], [-3.02, 4.67, 28.31], [-0.46, 6.48, 27.62], [-3.01, 4.7, 26.09], [-1.32, 7.67, 26.4], [0.23, 8.74, 26.31], [-2.86, 6.6, 26.32], [-0.53, 6.47, 24.99], [-2.97, 4.73, 24.27], [-0.49, 6.43, 23.17], [-3.79, 5.83, 22.16], [-2.37, 6.99, 22.76], [-0.25, 8.35, 22.7], [-2.78, 4.4, 21.47]], "largest_force_eV_per_A": 0.236}, "notes_on_the_results": {"warnings": ["In the slab of TiO₂, the elements' potentials have shifted from the bulk's by amounts that differ by 0.36 eV, and their mean places its edges."]}, "run_times": ["structure search with the learned potential PET-MAD and D3 (240 atoms): 788 s on 16 vCPUs (AMD EPYC).", "r²SCAN+rVV10 potentials and edges of a bulk crystal in our DFT code, 2 runs (2 to 6 atoms): 4 to 5 s each on 16 vCPUs (AMD EPYC).", "HSE06 band edges of a bulk crystal in our DFT code, 2 runs (2 to 6 atoms): 6 s each on 16 vCPUs (AMD EPYC).", "r²SCAN+rVV10 relaxation of a slab in our DFT code, 3 runs (108 to 240 atoms): 71 to 1,443 s each on 16 vCPUs (AMD EPYC, Intel Xeon).", "r²SCAN+rVV10 single point of a slab in our DFT code, 3 runs (108 to 240 atoms): 50 to 330 s each on 16 vCPUs (AMD EPYC)."]}